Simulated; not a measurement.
{"series": "Defects on a site of N in β-Si3N4, at the charge -3", "what_changes": "the guest", "about": "These values are gathered from the members' own records, and the series may have further members that aren't given here. A pair of members is compared in the methods that have both. The methods disagree on it if two put it in opposite orders, each by more than any stated margin, and it's otherwise too close to tell if one is within that margin. Signs are counted likewise. A percentage is null where the mean size is within the margin. Agreement between methods doesn't show that they're right.", "quantities": [{"quantity": "the relaxation volume with the Fermi level tied to the valence band's edge, in Å³", "methods_and_checks": ["Plane-wave PAW DFT, from supercells' stresses, with each method on its own lattice. Against measurements, and as a share of their mean size, HSE06 missed the volumes of 12 dopants in Si, Ge, GaAs and diamond by 20% on average, the pressure shifts of 16 levels in Si, Ge, GaAs and InP by 19%, and the traceless dipoles of 6 defects in Si and diamond by 26%, with every clear sign right. Most of those levels' shifts are largely the band's own. No other host was checked, and so no oxide or nitride."], "members": [{"member": "S on a site of N", "HSE06": 2.1, "DD-r²SCAN": 2.5, "r²SCAN": 2.9}, {"member": "Se on a site of N", "HSE06": 3.8, "DD-r²SCAN": 4.2, "r²SCAN": 4.7}], "agreement": {"margin": 0.7, "all methods": {"on_each_member's_sign": {"agree": 2, "disagree": 0}, "on_each_pair's_order": {"agree": 1, "disagree": 0}}, "DD-r²SCAN against HSE06": {"on_each_member's_sign": {"agree": 2, "disagree": 0}, "on_each_pair's_order": {"agree": 1, "disagree": 0}, "mean_difference": 0.4, "mean_absolute_difference_as_percent_of_the_mean_size": 13.6, "mean_absolute_difference_in_changes_between_members_as_percent_of_their_mean_size": 0.0}, "r²SCAN against HSE06": {"on_each_member's_sign": {"agree": 2, "disagree": 0}, "on_each_pair's_order": {"agree": 1, "disagree": 0}, "mean_difference": 0.85, "mean_absolute_difference_as_percent_of_the_mean_size": 28.8, "mean_absolute_difference_in_changes_between_members_as_percent_of_their_mean_size": 5.9}}}]}